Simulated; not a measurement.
{"formula": "Y4AuO7", "space_group": "C2/m", "property": "plasma frequency and Fermi velocity", "method": {"name": "r²SCAN", "program": "The DFT code and BoltzTraP2 26.3.1", "known_error": "In our tests on 28 metals, its plasma frequencies missed the measured ones by 13% in the median and were mostly too high, most of all in the magnets Fe and FeSn, at 1.7 and 2.6 times the measured."}, "notes": ["BoltzTraP2 interpolated the bands from 952 irreducible k-points. The sums over the Fermi surface are at 300 K, without spin–orbit coupling. The plasma frequency is Drude's, unscreened. All electrons are taken to have one mean free path λ, which isn't calculated. Correlations that make electrons heavier are left out."], "caution": "Some of these results are doubtful; see the notes after them.", "values": {"plasma_frequency_eV": 2.26, "rms_fermi_velocity_1e5_m_per_s": 8.14, "resistivity_times_mean_free_path_1e-16_ohm_m2": 77.9, "lowest_plasma_frequency_eV": 0.01, "highest_plasma_frequency_eV": 3.91, "resistivity_times_mean_free_path_along_best_axis_1e-16_ohm_m2": 26.0, "resistivity_times_mean_free_path_along_worst_axis_1e-16_ohm_m2": null}, "structure": {"cell": {"a": 12.364, "b": 4.09, "c": 9.011, "beta": 133.69}, "sites": [["Y", "4i", 0.2475, 0, 0.8338], ["Y", "4i", 0.4092, 0, 0.5943], ["Au", "2a", 0, 0, 0], ["O", "2b", 0, 0.5, 0], ["O", "4i", 0.0928, 0, 0.8784], ["O", "4i", 0.2002, 0, 0.5496], ["O", "4i", 0.3616, 0, 0.3039]], "relaxed_in": "r²SCAN", "starting_structure": "a guess, made by putting other elements into a structure that a learned potential had relaxed, and scaling its cell"}, "ground_state": {"method": "r²SCAN", "program": "dft", "energy_above_hull_meV_per_atom": 174, "magnetic_order": "none"}, "notes_on_the_results": {"notes": ["The plasma frequency is 3.91 eV along b, 0.13 along a and 0.01 normal to the ab plane, with a root mean square of 2.26. On their own k-mesh, these sums have 0.041 states per eV and atom at the Fermi level.", "The resistivity times λ is 26.0 × 10⁻¹⁶ Ω m² along b, 24000 along a and over 100000 normal to the ab plane, with a harmonic mean of 77.9. A product of over 999 isn't given as a value, since it is only rough, and the k-mesh's noise can make it far too low.", "A plasma frequency under 0.2 eV may be mostly the k-mesh's noise.", "Its free electrons move almost only along one direction. Such a metal often opens a gap by a Peierls distortion, which needs a larger cell or less symmetry than the relaxation allows.", "The remaining notes are on the crystal's structure and ground state.", "The ground state's Fermi level lies about 2.2 eV above a gap of about 0.4 eV, with 1 electron between them for every 12 atoms, and about 0.9 eV below a gap of about 0.6 eV, with 1 hole between them for every 12 atoms."]}, "run_times": {"this_property": ["r²SCAN single point with band energies, 5 runs (12 atoms, 300 k-points): from 12 s (bands at 352 k-points) to 21 s (bands at 952 k-points) on 16 vCPUs (AMD EPYC), summing to 79 s.", "BoltzTraP2, band interpolation and Boltzmann transport, 3 runs (12 atoms, 1 band): from 3 s (148 irreducible k-points) to 4 s (952 irreducible k-points) on 4 vCPUs (AMD EPYC), summing to 10 s.", "Together these used 22 vCPU-minutes."]}}